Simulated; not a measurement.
{"formula": "CaPdF5", "space_group": "C2/c", "property": "lattice thermal conductivity", "of": {"temperature_K": 300}, "method": {"name": "harmonic phonons by finite displacements in r²SCAN", "program": "Our DFT code for the forces and phonopy 4.13 for the interpolation, with our own scripts for the force constants and sums", "known_error": "In our tests of r²SCAN, 11 of 136 crystals with a measured structure had an imaginary mode, and in 7 crystals whose lowest mode was at 20i to 73i cm⁻¹, VASP's lay within 9 cm⁻¹ of it."}, "notes": ["Wavevectors q are in the reciprocal axes of the conventional cell.", "The remaining notes are on the crystal's structure and ground state.", "r²SCAN can choose the wrong magnetic order, or give one to a crystal that really has none."], "caution": "Some of these results are doubtful; see the notes after them.", "values": {"conductivity_W_per_m_K": null}, "structure": {"cell": {"a": 9.207, "b": 6.43, "c": 8.121, "beta": 116.32}, "sites": [["Ca", "4e", 0, 0.4574, 0.25], ["Pd", "4a", 0, 0, 0], ["F", "4e", 0, 0.0972, 0.25], ["F", "8f", 0.0082, 0.3055, 0.972], ["F", "8f", 0.2338, 0.0145, 0.6202]], "relaxed_in": "r²SCAN", "starting_structure": "a guess, made by putting other elements into another crystal's structure, and relaxing or resizing it with learned potentials"}, "ground_state": {"method": "r²SCAN", "program": "our DFT code", "energy_above_hull_meV_per_atom": 23, "magnetic_order": "antiferromagnetic"}, "notes_on_the_results": {"notes": ["No conductivity was calculated, since the Boltzmann equation needs every phonon to be real.", "There are imaginary modes at 1 of the 6 wavevectors that were calculated. The lowest calculated mode is 24i cm⁻¹ at q = (1/2, 1/2, 0). It has 100% of its kinetic energy on F. F moves furthest. So the crystal would probably distort at 0 K, unless zero-point motion prevents it. Heat can make such a structure stable, which harmonic phonons can't show.", "The remaining notes are on the crystal's structure and ground state.", "Without a U, the gap in r²SCAN of a compound with moments on an open d shell can be several times too narrow."]}, "run_times": {"this_property": ["Our DFT code, r²SCAN single point, 108 runs (spin-polarised): from 16 s (14 atoms, 128 k-points) to 62 s (28 atoms, 64 k-points) on 16 vCPUs (AMD EPYC), summing to 62 min.", "Our DFT code, PBEsol+U single point, 4 runs (14 atoms, spin-polarised): from 13 s (30 k-points, light settings) to 21 s (48 k-points) on 4 vCPUs (AMD EPYC), summing to 68 s.", "Our DFT code, PBEsol+U single point (14 atoms, 189 k-points, spin-polarised): 15 s on 16 vCPUs (AMD EPYC).", "Our DFT code, PBEsol+U search for the lowest filling of the orbitals, 2 runs (14 atoms, 15 k-points, spin-polarised, light settings): 10 to 11 s each on 4 vCPUs (AMD EPYC).", "Our DFT code, PBEsol+U relaxation (14 atoms, 48 k-points, spin-polarised, 6 steps): 11 s on 16 vCPUs (AMD EPYC).", "Our DFT code, PBEsol+U single point with band energies, 2 runs (14 atoms, 189 k-points, spin-polarised): 23 s (bands at 111 k-points) and 40 s (bands at 190 k-points) on 16 vCPUs (AMD EPYC).", "Our DFT code, PBEsol+U DFPT permittivity and Born charges with their ground state (14 atoms, 75 k-points, further k-points of its own for the field's response, spin-polarised): 53 s on 16 vCPUs (AMD EPYC).", "phonopy, phonon spectrum and thermal properties from given force constants (14 atoms): 6 s on 4 vCPUs (AMD EPYC).", "phonopy, phonon density of states from given force constants (14 atoms): 3 s on 4 vCPUs (AMD EPYC).", "Together these used 17 vCPU-hours."]}}